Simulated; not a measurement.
{"formula": "Ba3CeInS6", "space_group": "R-3c", "property": "a calculation that gave no result", "of": {"calculation": "an absorption spectrum", "settings": {"gap": "HSE06", "wavelength": 589, "thickness": 500}}, "method": {"name": "an absorption spectrum, for the crystal as relaxed in r²SCAN+rVV10", "program": "dft"}, "notes": ["The remaining notes are on the crystal's structure and ground state.", "r²SCAN leaves the 4f electron of trivalent Ce at the Fermi level, which can make an insulator a metal. A partly filled 4f shell has several states in r²SCAN, and a calculation can end in one that is up to 0.1 eV per atom above the lowest.", "r²SCAN+rVV10 can choose the wrong magnetic order, or give one to a crystal that really has none."], "caution": "The crystal's structure or ground state is in some doubt; see the notes after the results.", "structure": {"cell": {"a": 12.136, "c": 14.048}, "sites": [["Ba", "18e", 0.3795, 0, 0.25], ["Ce", "6a", 0, 0, 0.25], ["In", "6b", 0, 0, 0], ["S", "36f", 0.028, 0.1866, 0.3869]], "relaxed_in": "r²SCAN+rVV10", "starting_structure": "a guess, made by putting other elements into another crystal's structure, and relaxing or resizing it with learned potentials"}, "ground_state": {"method": "r²SCAN+rVV10", "program": "dft", "energy_above_hull_meV_per_atom": 0, "magnetic_order": "antiferromagnetic", "kind_of_order_is_decided_in_this_method": false}, "notes_on_the_results": {"notes": ["The electrons settled in another state when the spectrum was calculated.", "The remaining notes are on the crystal's structure and ground state.", "The magnetic order is undecided, since the states that were compared may fill their orbitals differently.", "Beside the open 4f shell of trivalent Ce, the gap in r²SCAN+rVV10 usually opens at the 4f levels, and one of this size was typically a third of HSE06's in our tests."]}, "run_times": {"this_calculation": ["r²SCAN+rVV10 single point with independent-particle optics (22 atoms, 80 k-points, 161 empty bands, k·p interpolation between the k-points, spin-polarised): 44 min on 16 vCPUs (Intel Xeon)."]}}